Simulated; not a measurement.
{"material": "P4/mbm Nb₃Si₂(100) on Cmcm InI(010)", "family": "metals on semiconductors and insulators", "design": {"substrate": "InI", "film": "Nb3Si2", "fit": 1}, "method": "One abrupt interface between two stoichiometric slabs in vacuum, at 0 K, with the film strained to the substrate. Indices are on the axes of each space group's standard setting. Each crystal was relaxed beforehand in r²SCAN+rVV10 in VASP. The learned potential PET-MAD ranked its faces and endings, and with D3 chose the arrangement, and but for magnetic metals and some other magnets set the film's thinning and inner displacements and each slab's far face, which DFT holds as they are. r²SCAN+rVV10 in our DFT code (PAW, 480 eV, dipole correction) relaxed up to 6 Å on each side of the interface, and the same atoms of each slab alone, for up to three pairs of endings. The values are those of the pair with the highest work of separation less the cost of its two cuts, which is the potential's less what the bare slabs gain in DFT. Band edges are those of the unstrained bulk crystals in HSE06, plus any spin–orbit shift from r²SCAN in VASP, lined up by the atoms' potentials in each slab's middle, and followed to the interface along any field there.", "check_against_measurements": {"summary": "The barriers were compared with published measurements on 249 pairs, whatever face was measured and with a pair's two barriers related by its measured gap, and were 0.45 eV off for electrons and 0.53 for holes (root mean square), with the largest misses on wide gaps. Their differences between two substrates under one metal beat predicting none, though for electrons only narrowly without the gaps of over 5 eV, but those between two metals on one substrate didn't: they were 0.44 eV off against 0.38, though 70% of those measured at 0.2 eV or more had the right sign. The works were compared with those of 62 pairs, mostly from liquid drops on ceramics or glass and then raised by 28% (the median by which the solid metals' calculated surface energies exceed their liquids' measured surface tensions), and were 0.76 J/m² too high on average, most of all on nitrides, SiC and diamond, and their differences were worse than predicting none (1.04 against 0.54 J/m²). The dipole is unchecked. Where two metals' barriers were calculated to differ by 0.65 eV or more, the measured difference was typically a third of that, so a ranking of metals is the calculation's, and may not hold in real contacts. The 25 electron barriers that were calculated at 0.6 eV or less, with 1.5 eV or more for holes, were 0.5 eV too low on average. About a fifth of the library was added after this comparison: most of its magnets, ordered alloys and semimetals, every crystal of over 24 atoms, and those with Pr, Nd or a noble gas. Eleven electron barriers with those metals, seven of them Cr's, were then 0.77 eV off, or 0.43 without Cr on BN, which was 2.2 eV too low. Three more were stopped unfinished.", "properties": {"electron barrier": {"bar": "missed, with an error in a change of substrate of 0.63 eV, against a bar of 0.40 and 1.31 for predicting no change", "least_change_taken_as_resolved": "0.65 eV"}, "hole barrier": {"bar": "missed, with an error in a change of substrate of 0.80 eV, against a bar of 0.40 and 1.71 for predicting no change", "least_change_taken_as_resolved": "0.8 eV"}}, "failed": {"a barrier's change between two metals on one substrate": "an error of 0.44 eV, against a bar of 0.40 and 0.38 for predicting no change", "work of separation": "an error in a change of 1.04 J/m², against a bar of 0.45 and 0.54 for predicting no change"}}, "known_limit": "Against measurements of liquid metals on crystals with a gap, this method's works of separation did worse than predicting no change. They are those of ideal, clean faces, and can be many times the measured ones, above all on diamond, SiC and nitrides. Our DFT code often warns that a k-mesh, which is shifted off Γ, lacks the crystal's symmetry. For 107 bulk crystals with that warning, the HSE06 gaps were within 0.1 eV of VASP's. Its effect on the slabs is untested.", "warnings": ["Nothing tests how far the two crystals would react in time, or whether this interface could be grown. Other faces, endings or oxygen contents can give very different values."], "caution": "Some of these results are doubtful; see the notes after them.", "substrate": {"formula": "InI", "space_group": "Cmcm", "lattice_lengths_A": [4.852, 12.628, 4.711], "face": "(010)", "cells_in_the_ending": 1, "outer_planes_before_relaxing": "In, I at 0.6 Å", "on_the_relaxed_bare_face": "each element's outermost atom lies at a depth of 0.0 Å for In and 0.6 Å for I", "hse06_gap_eV": 1.42, "r2scan_rvv10_gap_without_spin_orbit_coupling_eV": 1.26, "spin_orbit_coupling_included": true, "bare_ionisation_energy_eV": 4.69, "bare_electron_affinity_eV": 3.28}, "film": {"formula": "Nb3Si2", "space_group": "P4/mbm", "lattice_lengths_A": [6.72, 6.72, 3.497], "face": "(100)", "cells_in_the_ending": 1, "outer_planes_before_relaxing": "Nb, NbSi at 1.0 Å, NbSi at 2.4 Å", "on_the_relaxed_bare_face": "each element's outermost atom lies at a depth of 0.0 Å for Nb and 0.4 Å for Si", "note": "The lattice lengths are the unstrained crystal's, and the bare levels the strained film's.", "bare_work_function_eV": 3.43}, "fit": "2 cells of Nb₃Si₂(100) on 2 of InI(010), with [001] along [101], in 45.7 Å² and 72 atoms; the film is strained by +1.1% and −3.8% in the plane and +1.1% along its normal", "values": {"electron_barrier_eV": 0.02, "hole_barrier_eV": 1.4, "work_of_separation_J_per_m2": 1.75, "shortest_distance_across_A": 2.7, "interface_dipole_eV": 0.14}, "standard_errors": {"electron_barrier_eV": 0.2, "hole_barrier_eV": 0.2, "interface_dipole_eV": 0.2}, "definitions": {"electron_barrier_eV": "The substrate's conduction edge less the Fermi level.", "hole_barrier_eV": "The Fermi level less the substrate's valence edge.", "work_of_separation_J_per_m2": "The energy to part the interface into two relaxed slabs, with the film still strained.", "shortest_distance_across_A": "The shortest distance between an atom of the substrate and one of the film.", "interface_dipole_eV": "How far joining raises the film's levels against the substrate's, from where a common vacuum level puts them.", "standard_errors": "Rough allowances for tied endings, a field in a slab, charge in r²SCAN's bands or a semimetal's gap on the k-mesh. They aren't statistical, and leave out the method's own error."}, "search": ["the learned potential PET-MAD, with D3's dispersion, relaxed 30 placings of 3 pairs of endings, and has a work of separation of 1.86 J/m² for this one", "InI ends, before relaxing and in one cell of its face, in In, I at 0.6 Å", "Nb₃Si₂ ends, before relaxing and in one cell of its face, in Nb, NbSi at 1.0 Å, NbSi at 2.4 Å"], "other_endings": ["in the same DFT with Nb₃Si₂ ending in NbSi, Nb at 1.2 Å, NbSi at 2.2 Å, which ranks 0.45 J/m² behind: electron barrier 0.71 eV, hole barrier 0.71 eV, dipole +0.38 eV and work of separation 1.46 J/m², with a bare work function of 4.36 eV for Nb₃Si₂ and Nb–I nearest across (its joined cell's furthest atom, of I, moved 1.63 Å; less sure, for a rearranged joined cell)", "in the same DFT with Nb₃Si₂ ending in NbSi, NbSi at 1.5 Å, Nb at 2.5 Å, which ranks 1.02 J/m² behind: electron barrier 0.49 eV, hole barrier 0.93 eV, dipole +0.60 eV and work of separation 0.74 J/m², with a bare work function of 4.37 eV for Nb₃Si₂ and Nb–In nearest across (its joined cell's furthest atom, of Nb, moved 0.29 Å)"], "bonding": "shortest distance across 2.70 Å (Si–In, the film's atom first); contacts within 1.17 times their covalent radii and 0.7 Å of both atoms' shortest: Si–In 4.4 per nm² at 2.70–2.72 Å, Nb–In 8.7 per nm² at 2.82–3.43 Å, Nb–I 10.9 per nm² at 2.88–3.08 Å", "structure": {"cell_A": [[4.711, 4.852, 0.0], [-4.711, 4.852, 0.0], [0.0, 0.0, 50.4]], "symbols": "In I I In In I I In In I I In In I I In In I I In In I I In In I I In In I I In Si Nb Nb Si Nb Si Nb Nb Si Nb Si Nb Nb Si Nb Si Nb Nb Si Nb Si Nb Nb Si Nb Si Nb Nb Si Nb Si Nb Nb Si Nb Si Nb Nb Si Nb", "substrate_atoms": 32, "positions_from_the_learned_potential_A": [[1.19, 4.85, 6.73], [-1.17, 7.28, 7.3], [-3.53, 4.85, 9.93], [-1.18, 7.27, 10.51], [1.18, 2.43, 13.03], [3.53, 4.85, 13.62], [1.18, 2.43, 16.24], [-1.18, 4.85, 16.82], [1.18, 4.85, 19.34], [-1.18, 7.28, 19.93], [-3.53, 4.85, 22.55], [-1.18, 7.28, 23.14], [1.19, 2.26, 25.49], [3.67, 4.7, 26.49], [0.65, 2.94, 29.22], [-1.88, 5.49, 29.88], [-3.52, 4.85, 6.73], [-1.17, 2.43, 7.3], [1.18, 4.85, 9.93], [-1.18, 2.42, 10.51], [1.18, 7.28, 13.03], [-1.18, 4.85, 13.62], [1.18, 7.28, 16.24], [3.53, 4.85, 16.82], [-3.53, 4.85, 19.34], [-1.18, 2.43, 19.93], [1.18, 4.85, 22.55], [-1.18, 2.43, 23.14], [1.18, 7.11, 25.46], [-1.26, 4.89, 26.2], [1.35, 7.04, 28.77], [3.77, 4.59, 29.54], [0.11, 1.03, 43.67], [0.23, 8.21, 43.08], [2.74, 5.62, 42.19], [-2.19, 3.43, 42.03], [-3.98, 5.25, 41.08], [-1.05, 2.23, 40.24], [1.11, 7.29, 39.88], [3.44, 4.88, 38.84], [-3.39, 4.65, 38.56], [-1.63, 2.82, 37.7], [0.14, 1.0, 36.84], [0.37, 8.05, 36.53], [2.71, 5.63, 35.48], [-2.2, 3.44, 35.18], [-3.97, 5.24, 34.32], [-1.0, 2.24, 33.45], [1.12, 7.27, 33.21], [3.45, 4.85, 32.26], [-3.47, 4.56, 31.74], [-1.66, 2.81, 30.98], [2.47, 3.46, 43.67], [-2.13, 5.78, 43.08], [0.39, 3.19, 42.19], [0.16, 5.85, 42.03], [-1.62, 7.68, 41.08], [1.31, 4.65, 40.24], [-1.25, 4.86, 39.88], [1.08, 2.46, 38.84], [-1.04, 7.07, 38.56], [0.73, 5.25, 37.7], [2.5, 3.43, 36.84], [-1.99, 5.63, 36.53], [0.36, 3.2, 35.49], [0.14, 5.85, 35.18], [-1.62, 7.66, 34.32], [1.28, 4.59, 33.45], [-1.28, 4.88, 33.17], [1.16, 2.37, 32.15], [-0.96, 7.13, 31.73], [0.78, 5.28, 30.97]], "relaxed_positions_A": [[1.19, 4.85, 6.73], [-1.17, 7.28, 7.3], [-3.53, 4.85, 9.93], [-1.18, 7.27, 10.51], [1.18, 2.43, 13.03], [3.53, 4.85, 13.62], [1.18, 2.43, 16.24], [-1.18, 4.85, 16.82], [1.18, 4.85, 19.34], [-1.18, 7.28, 19.93], [-3.53, 4.85, 22.55], [-1.18, 7.28, 23.14], [1.18, 2.29, 25.63], [3.59, 4.72, 26.32], [0.69, 2.88, 29.22], [-1.87, 5.48, 29.74], [-3.52, 4.85, 6.73], [-1.17, 2.43, 7.3], [1.18, 4.85, 9.93], [-1.18, 2.42, 10.51], [1.18, 7.28, 13.03], [-1.18, 4.85, 13.62], [1.18, 7.28, 16.24], [3.53, 4.85, 16.82], [-3.53, 4.85, 19.34], [-1.18, 2.43, 19.93], [1.18, 4.85, 22.55], [-1.18, 2.43, 23.14], [1.18, 7.07, 25.52], [-1.25, 4.89, 26.22], [1.35, 7.04, 28.79], [3.79, 4.56, 29.52], [0.11, 1.03, 43.74], [0.23, 8.21, 43.15], [2.75, 5.62, 42.25], [-2.19, 3.43, 42.09], [-3.98, 5.26, 41.14], [-1.04, 2.23, 40.3], [1.11, 7.29, 39.95], [3.44, 4.88, 38.91], [-3.39, 4.65, 38.63], [-1.62, 2.83, 37.76], [0.14, 1.0, 36.9], [0.37, 8.06, 36.6], [2.72, 5.63, 35.53], [-2.21, 3.44, 35.22], [-3.97, 5.25, 34.34], [-1.01, 2.24, 33.5], [1.11, 7.28, 33.23], [3.46, 4.86, 32.3], [-3.44, 4.59, 31.75], [-1.64, 2.82, 31.02], [2.47, 3.46, 43.74], [-2.13, 5.78, 43.15], [0.39, 3.19, 42.25], [0.17, 5.85, 42.09], [-1.62, 7.68, 41.14], [1.31, 4.65, 40.3], [-1.24, 4.86, 39.95], [1.08, 2.46, 38.91], [-1.03, 7.07, 38.63], [0.73, 5.25, 37.76], [2.5, 3.43, 36.9], [-1.99, 5.63, 36.6], [0.37, 3.2, 35.55], [0.14, 5.86, 35.22], [-1.63, 7.67, 34.34], [1.29, 4.62, 33.5], [-1.26, 4.87, 33.2], [1.14, 2.41, 32.24], [-0.98, 7.11, 31.73], [0.77, 5.25, 30.99]], "largest_force_eV_per_A": 0.038}, "notes_on_the_results": {"warnings": ["The Fermi level has reached r²SCAN's own conduction band, whose carriers hold it back, so the barriers are less sure. The edges are read just behind the relaxed atoms."]}, "run_times": ["structure search with the learned potential PET-MAD and D3 (72 atoms): 91 s on 16 vCPUs (AMD EPYC).", "r²SCAN+rVV10 potentials and edges of a bulk crystal in our DFT code (4 atoms): 4 s on 16 vCPUs (AMD EPYC).", "HSE06 band edges of a bulk crystal in our DFT code (4 atoms): 8 s on 16 vCPUs (AMD EPYC).", "r²SCAN+rVV10 relaxation of a slab in our DFT code, 7 runs (32 to 72 atoms): 21 to 705 s each on 16 vCPUs (AMD EPYC, Intel Xeon).", "r²SCAN+rVV10 single point of a slab in our DFT code, 7 runs (32 to 72 atoms): 48 to 690 s each on 16 vCPUs (AMD EPYC, Intel Xeon)."]}